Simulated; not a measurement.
{"series": "Core-level shifts of the host's atoms around a guest on a site of Si next to C on a site of Si in α-quartz SiO₂", "what_changes": "the guest and the charge, and with them at times the shape or the kind of site", "about": "These values are gathered from the members' own records, and the series may have further members that aren't given here. A pair of members is compared in the methods that have both. The methods disagree on it if two put it in opposite orders, each by more than any stated margin, and it's otherwise too close to tell if one is within that margin. Signs are counted likewise. A percentage is null where the mean size is within the margin. Agreement between methods doesn't show that they're right.", "quantities": [{"quantity": "the O 1s shift of any O that is bonded to H, or else of the defect's own O, or else of the one whose bonds it changes most, or if our count of bonds finds none, of the one within 5.5 Å that has the largest initial-state shift, against its own site in the perfect crystal (or, if it's on none, the mean of the sites), in eV", "methods_and_checks": ["Each is a ΔSCF shift in VASP, with a whole core hole, on r²SCAN's structure in a cell of 144 sites, and is positive for a higher binding energy. A small v is a vacancy. This method missed its lab check: r²SCAN's shifts of hosts' atoms were a mean 56% off those measured for the same bonds at surfaces, at interfaces and in films, mostly too large at charged defects and too small at neutral ones, and its shifts of guests were 89% off. That of Si–H in silicon had the wrong sign, and no metal's line was checked."], "members": [{"member": "Al_Si–C_Si(-1)", "note": "The O is on or near a site of its own, 1.3 Å from the nearest part of the defect, and has 1 C at 1.32 Å and 1 Al at 1.77 Å.", "r²SCAN": -1.46, "HSE06": -1.48, "PBEsol": -1.42}, {"member": "As_Si–C_Si(+1)", "note": "The O is on or near a site of its own, 1.6 Å from the nearest part of the defect, and has 1 As at 1.62 Å.", "r²SCAN": -0.64, "HSE06": -0.62, "PBEsol": -0.6}], "agreement": {"margin": 0.1, "all methods": {"on_each_member's_sign": {"agree": 2, "disagree": 0}, "on_each_pair's_order": {"agree": 1, "disagree": 0}}, "HSE06 against r²SCAN": {"on_each_member's_sign": {"agree": 2, "disagree": 0}, "on_each_pair's_order": {"agree": 1, "disagree": 0}, "mean_difference": 0.0, "mean_absolute_difference_as_percent_of_the_mean_size": 1.9, "mean_absolute_difference_in_changes_between_members_as_percent_of_their_mean_size": 4.9}, "PBEsol against r²SCAN": {"on_each_member's_sign": {"agree": 2, "disagree": 0}, "on_each_pair's_order": {"agree": 1, "disagree": 0}, "mean_difference": 0.04, "mean_absolute_difference_as_percent_of_the_mean_size": 3.8, "mean_absolute_difference_in_changes_between_members_as_percent_of_their_mean_size": 0.0}}}]}